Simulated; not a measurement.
{"reaction": "BH2Br + AlH3 → BH3 + AlH2Br", "what": "Exchange of ligands in the gas: Br on B changes places with H on the Al of AlH3.", "about": "One reaction of two uncharged molecules in the gas. The first is a precursor for atomic layer or chemical vapour deposition, a fragment of one or the product of its earlier exchanges, and the other a co-reactant, etchant, by-product or radical that it may meet. Such reactions run where doses overlap, and are only analogues of those on a surface. The reaction was listed by rule, so the same pair may react faster in another way, and its molecules may never have been made. Each is taken as a monomer, though some, such as BH3 and many of Al's, dimerise. Formulas show which atoms are joined, and no multiple bonds.", "method": {"program": "PySCF 2.15.1, in Gaussian basis sets with density fitting. Elements beyond Kr have scalar-relativistic core potentials, and lighter ones no relativity.", "search": "The learned potential OrbMol-v2 searched each molecule's shapes, conformers and spins. It sought the path from random guesses with the bonds half made, and by drawing the free molecules together, and followed each saddle down on both sides. Isomers of one complex are taken to interconvert freely.", "structures": "The lowest few forms of each molecule and the lowest path's saddles were relaxed in ωB97X-D3(BJ), in def2-TZVP with def2-SVP on C and H. So were that path's intermediates, and the reactants' complex and the deepest one where the potential binds them by over 34 kJ/mol, in one whole spin. That functional also gave the harmonic vibrations (by finite differences), the dipoles, the Mayer bond orders and the Hirshfeld charges, whose free atoms are spherical, spin-restricted Hartree–Fock ones.", "energies": "Single points on those structures in def2-TZVPD, with no counterpoise correction. ωB97M-V is the main method, and each molecule has the spin that is lowest in it. Open shells are unrestricted, and so is a singlet saddle, pair's complex or molecule with a partly filled d shell, where ωB97X-D3(BJ) finds that lower. Those states were tested for stability only in that functional, from which the others start. The d⁰ molecules of Cr, Ru and Os were tested too, unless a doubt says otherwise, but are taken as open shells only where all four functionals prefer that by 8 kJ/mol or more, since exact exchange favours it. Other singlet molecules are restricted and untested. r²SCAN has no exact exchange, and usually puts barriers too low. Spin–orbit coupling is left out, but for the levels of free O, OH and halogen atoms, which are from separate first-order PBE0 runs in our DFT code.", "CCSD(T)": "On restricted Hartree–Fock orbitals with a frozen core, in def2-TZVPP, plus MP2's change on going to def2-QZVPP. It isn't extrapolated to a complete basis. Transition metals' outer s and p shells, and the d shells of Ga to Br and In to I, are correlated in these valence bases with no counterpoise correction, which overbinds their saddles and complexes (by up to 26 kJ/mol, or 39%, in a few tests in MP2).", "thermal_terms": "Ideal gases at 1 bar, of rigid rotors with unscaled harmonic vibrations, each in one conformer. The entropy of modes under about 100 cm⁻¹ is damped by Grimme's formula. All the methods share these terms.", "rates": "Transition-state theory from the free reactants over each saddle, with Eckart's tunnelling. That is in series with their meeting, as hard spheres 5 Å across, and with the products' parting, by detailed balance with such a meeting (or for a single product, with its falling apart at kT/h). They're forward rates, in the limit of high pressure, with any complex in a steady state. An error of 10 kJ/mol changes one eightfold at 300 °C. The shared entropies' error can be tenfold too, and isn't in the spread."}, "known_errors": ["Against measurements on small molecules, ωB97M-V missed three of our five marks. Its reaction enthalpies are off by 7 kJ/mol on average (8%) in 27 cases with no transition metal, which passed, and by 20 (24%) in 14 with one, which missed. Its 16 rates of abstraction are off threefold on average, which passed. Its 12 other rates are off twentyfold, and their changes between like cases by 106%, which missed. The worst are its only two of transition metals: Ti(NMe2)4 with NH3 is ten million times too slow, for no known reason, and Fe(CO)4 with H2, which changes spin, 20,000 times too fast. Its 20 activation energies are off by 7 kJ/mol (42%), which missed. In that order CCSD(T), which lacks that Ti case, is off by 6%, 16%, elevenfold, eightfold and 21%. Four more cases have no calculated rate. Nearly all the rates are of silanes and germanes, and none is of Mo, W, Ru, Rh or Ir, nor of an exchange between centres, a silylation, an addition to an oxo or a transfer of O.", "In 47 random cases with a rate, most of them small, a separate search from other random starts gave one over ten times higher in 1 (2%), by 300,000 times, and over ten times lower in 2.", "DFT refines only the potential's lowest saddle for a stage, unless that fails. "], "molecules": {"BH2Br": {"spin": "singlet", "reacting_bonds": ["B–Br 1.89 Å, order 1.34"], "charges_e": ["B +0.15"], "dipole_D": 0.66, "symmetry_number": 2}, "AlH3": {"spin": "singlet", "reacting_bonds": ["Al–H 1.59 Å, order 0.95"], "charges_e": ["Al +0.49"], "dipole_D": 0.0, "symmetry_number": 6}, "BH3": {"spin": "singlet", "reacting_bonds": ["B–H 1.20 Å, order 0.98"], "charges_e": ["B +0.18"], "dipole_D": 0.0, "symmetry_number": 6}, "AlH2Br": {"spin": "singlet", "reacting_bonds": ["Al–Br 2.25 Å, order 1.18"], "charges_e": ["Al +0.49"], "dipole_D": 1.27, "symmetry_number": 2}}, "reaction_enthalpy_at_298_K_kJ_mol": {"ωB97M-V": -73.3, "PW6B95-D3(BJ)": -70.9, "PBE0-D3(BJ)": -69.6, "r²SCAN-D4": -72.0, "CCSD(T)": -73.1, "range": "3.7 kJ/mol, 5% of their mean size", "signs": "agree"}, "of_which_zero_point_kJ_mol": 3.2, "reaction_entropy_at_298_K_J_mol_K": -0.3, "ωB97M-V_reaction_free_energy_at_1_bar_kJ_mol": {"100 °C": -73.2, "200 °C": -73.2, "300 °C": -73.3, "400 °C": -73.3}, "paths": [{"whole_spin": "singlet", "tries": 64, "path": "The lowest found. A lower one may exist.", "stages": [{"no_barrier": "On the potential the free reactants can fall together into the products' complex with no barrier. ωB97X-D3(BJ) single points at 25 places on that approach, from +0 to -186 kJ/mol over those molecules in their lowest spins, show none over 4 kJ/mol, though one between two of them wouldn't show, and that functional and basis tend to bind more than ωB97M-V does."}], "lowest_complexes_found": [{"what": "the products' complex", "enthalpy_over_the_free_reactants_at_298_K_kJ_mol": {"ωB97M-V": -229.4, "PW6B95-D3(BJ)": -238.9, "PBE0-D3(BJ)": -245.4, "r²SCAN-D4": -248.7, "range": "19.3 kJ/mol, 8% of their mean size", "signs": "agree"}, "entropy_at_298_K_J_mol_K": -137.2, "parting": ["B–Br 3.79 Å, order 0.00", "Al–H 1.75 Å, order 0.44"], "forming": ["B–H 1.29 Å, order 0.52", "Al–Br 2.24 Å, order 1.20"], "other_bonds_between_the_two": ["B–Al 2.14 Å, order 0.40", "B–H 1.29 Å, order 0.52"], "charge_on_the_first_reactants_atoms_e": -0.31}, {"what": "the reactants' complex", "enthalpy_over_the_free_reactants_at_298_K_kJ_mol": {"ωB97M-V": -123.7, "PW6B95-D3(BJ)": -131.9, "PBE0-D3(BJ)": -139.9, "r²SCAN-D4": -138.1, "range": "16.2 kJ/mol, 12% of their mean size", "signs": "agree"}, "entropy_at_298_K_J_mol_K": -142.1, "parting": ["B–Br 1.97 Å, order 1.15", "Al–H 1.76 Å, order 0.41"], "forming": ["B–H 1.28 Å, order 0.54", "Al–Br 3.52 Å, order 0.05"], "other_bonds_between_the_two": ["B–Al 2.18 Å, order 0.38", "H–Al 1.76 Å, order 0.41"], "charge_on_the_first_reactants_atoms_e": -0.21}]}], "rates": {"no_saddle": "The methods enter only by the reaction's free energy, so their agreement says nothing of the rate's error.", "°C": [100, 200, 300, 400], "log10_rate_constant_cm3_per_molecule_and_s": {"hard spheres": [-9.3, -9.3, -9.2, -9.2]}, "ωB97M-V_log10_chance_per_collision": [0.0, 0.0, 0.0, 0.0], "ωB97M-V_limited_at_300_°C_by": "the reactants' meeting, so this is only a ceiling, and the need to line up can make the real rate far lower"}, "doubts": ["Some of these results are doubtful; see the notes after them."], "notes_on_the_results": {"doubts": ["At 100 °C and 1 bar a complex's free energy in ωB97M-V is 105 kJ/mol under both the free reactants' and the products'. So once collisions have cooled it the pair can be held there, and the products may come far more slowly than this rate, which counts only free reactants."]}, "run_times": ["search over shapes, conformers and spins, with the learned potential OrbMol-v2, 4 runs (4 atoms): 12 to 17 s each on 4 vCPUs (AMD EPYC, Intel Xeon).", "ωB97X-D3(BJ) relaxations and vibrations, and single points in four functionals, in PySCF, 4 runs (4 atoms): 14 to 61 s each on 4 vCPUs (AMD EPYC).", "search for a reaction's path, with the learned potential OrbMol-v2 (8 atoms): 131 s on 16 vCPUs (AMD EPYC).", "ωB97X-D3(BJ) single points along a path, in PySCF (8 atoms): 202 s on 4 vCPUs (AMD EPYC).", "ωB97X-D3(BJ) relaxation of a complex, its vibrations, and single points in four functionals, in PySCF, 2 runs (8 atoms): 325 to 335 s each on 4 vCPUs (AMD EPYC).", "CCSD(T) in a triple-zeta basis, and MP2 in that and a quadruple-zeta one, in PySCF, 4 runs (4 atoms): 5 to 48 s each on 4 vCPUs (AMD EPYC)."]}